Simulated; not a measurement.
{"material": "amorphous Ta₄₀Si₃₉Y₁₂Ti₉ oxide", "family": "silicate, aluminate and oxynitride glasses", "design": {"Al": 0, "Mg": 0, "Sr": 0, "La": 0, "Y": 12, "Sc": 0, "Ta": 40, "Ti": 9, "nitrogen": 0}, "nominal_atomic_percent": {"Ta": 12.74, "Si": 12.42, "Y": 3.82, "Ti": 2.87, "O": 68.15}, "method": "One small cell of this glass, which a learned potential quenched from the melt. r²SCAN in the DFT code relaxed the atoms without spin, in a cell whose volume the potential had set, and HSE06 was run on the result. A gap lies between a cell's highest filled and lowest empty levels at Γ, so tail and defect states count. The formation energy is from the elements' crystals and O₂ and N₂ molecules, with no correction. The quench is many orders of magnitude faster than any real melt's, and the glass has no hydrogen or pores, so a deposited film may be denser or lighter. This composition may crystallise or unmix when it is really melted.", "check_against_measurements": "None of these values has been checked against measurements.", "atoms_in_the_cell": {"O": 53, "Si": 10, "Ta": 9, "Ti": 3, "Y": 3}, "shows_crystalline_order": false, "formation_energy_ev_per_atom": -3.068, "r2scan_gap_ev": 3.506, "hse06_gap_ev": 4.682, "relaxation": {"converged": true, "steps": 11, "energy_change_ev": -0.25, "largest_force_left_ev_per_angstrom": 0.037}, "structure_from_the_learned_potential": {"cubic_cell_side_angstrom": 10.507, "positions_angstrom": {"O": [[2.467, 2.919, 1.163], [1.21, 0.76, 4.345], [5.657, 6.139, 8.915], [6.7, 5.917, 2.289], [9.831, 3.869, 7.937], [2.876, 2.256, 5.784], [4.221, 9.284, 9.385], [6.03, 8.617, 7.535], [5.03, 8.05, 4.313], [6.504, 3.231, 3.615], [0.957, 1.139, 6.969], [0.777, 9.048, 2.95], [6.538, 10.501, 9.264], [0.023, 1.484, 9.403], [7.139, 0.439, 4.504], [10.415, 5.847, 5.49], [4.092, 6.99, 7.121], [4.01, 5.234, 2.408], [2.591, 7.328, 9.387], [9.447, 0.42, 2.917], [8.634, 7.945, 6.527], [9.218, 5.733, 2.902], [0.85, 8.072, 6.494], [7.057, 4.228, 7.552], [8.186, 5.13, 9.808], [7.17, 1.119, 1.527], [9.855, 9.89, 7.824], [9.933, 6.87, 8.828], [2.776, 7.362, 2.468], [6.59, 6.322, 6.382], [9.808, 9.694, 5.141], [5.674, 2.625, 6.1], [5.619, 3.85, 0.646], [0.086, 4.524, 0.147], [4.699, 0.438, 7.373], [1.726, 9.923, 8.826], [2.227, 9.205, 0.708], [4.072, 4.277, 7.429], [7.897, 8.002, 3.431], [1.14, 4.604, 3.249], [0.314, 3.065, 5.318], [8.273, 4.49, 5.274], [9.09, 2.978, 3.163], [7.857, 2.666, 9.869], [2.924, 2.169, 8.794], [8.479, 7.29, 0.922], [2.473, 6.56, 5.034], [5.099, 5.179, 4.549], [0.713, 7.052, 1.057], [3.306, 4.758, 9.987], [5.466, 2.679, 8.99], [4.688, 1.26, 0.517], [1.625, 5.666, 7.36]], "Si": [[5.329, 9.863, 8.387], [1.567, 8.232, 1.811], [5.653, 7.015, 7.492], [8.096, 6.797, 2.428], [9.932, 8.876, 6.554], [0.075, 10.231, 3.812], [0.545, 0.371, 8.305], [1.301, 1.838, 5.572], [2.669, 8.932, 9.675], [1.23, 6.564, 6.047]], "Ta": [[10.03, 4.386, 4.079], [3.722, 2.77, 10.392], [4.121, 2.303, 7.196], [3.202, 5.778, 8.336], [6.444, 4.261, 5.576], [9.703, 3.208, 9.571], [3.932, 6.659, 3.887], [6.543, 4.375, 9.349], [7.873, 1.505, 3.197]], "Ti": [[9.732, 6.375, 10.458], [5.684, 4.482, 2.468], [6.41, 1.406, 10.368]], "Y": [[1.972, 5.107, 1.401], [8.857, 5.779, 7.179], [7.031, 8.806, 5.113]]}}, "structure_relaxed_by_dft": {"cubic_cell_side_angstrom": 10.507, "positions_angstrom": {"O": [[2.481, 2.945, 1.15], [1.252, 0.754, 4.335], [5.769, 6.139, 8.943], [6.752, 5.84, 2.282], [9.787, 3.862, 7.935], [2.906, 2.232, 5.805], [4.212, 9.258, 9.387], [6.037, 8.624, 7.54], [4.987, 7.978, 4.309], [6.501, 3.197, 3.606], [0.948, 1.132, 6.952], [0.731, 9.072, 2.918], [6.556, 10.456, 9.297], [0.005, 1.502, 9.384], [7.165, 0.468, 4.508], [10.393, 5.823, 5.505], [4.107, 7.001, 7.206], [4.024, 5.27, 2.377], [2.551, 7.324, 9.365], [9.438, 0.482, 2.967], [8.603, 7.968, 6.494], [9.267, 5.781, 2.907], [0.809, 8.026, 6.539], [7.066, 4.277, 7.571], [8.25, 5.016, 9.912], [7.157, 1.138, 1.53], [9.861, 9.874, 7.832], [9.808, 6.884, 8.869], [2.705, 7.359, 2.521], [6.565, 6.34, 6.379], [9.851, 9.696, 5.144], [5.731, 2.621, 6.096], [5.586, 3.837, 0.649], [0.149, 4.526, 0.084], [4.724, 0.455, 7.412], [1.737, 9.949, 8.832], [2.241, 9.188, 0.716], [4.099, 4.311, 7.38], [7.838, 7.981, 3.43], [1.16, 4.623, 3.211], [0.363, 3.068, 5.27], [8.219, 4.49, 5.249], [9.103, 3.03, 3.13], [7.833, 2.641, 9.833], [2.961, 2.212, 8.77], [8.431, 7.289, 0.911], [2.478, 6.518, 5.109], [5.117, 5.171, 4.516], [0.689, 7.062, 1.037], [3.336, 4.757, 9.951], [5.495, 2.69, 8.971], [4.7, 1.245, 0.453], [1.584, 5.625, 7.4]], "Si": [[5.336, 9.857, 8.411], [1.529, 8.232, 1.806], [5.678, 7.022, 7.543], [8.107, 6.792, 2.426], [9.918, 8.883, 6.55], [0.083, 10.261, 3.81], [0.536, 0.384, 8.3], [1.331, 1.832, 5.556], [2.652, 8.923, 9.675], [1.206, 6.531, 6.084]], "Ta": [[10.069, 4.386, 4.039], [3.737, 2.785, 10.391], [4.174, 2.327, 7.193], [3.181, 5.77, 8.335], [6.426, 4.292, 5.61], [9.682, 3.226, 9.571], [3.887, 6.621, 3.884], [6.58, 4.343, 9.378], [7.851, 1.555, 3.194]], "Ti": [[9.693, 6.356, 10.485], [5.693, 4.459, 2.47], [6.416, 1.372, 10.372]], "Y": [[1.997, 5.142, 1.345], [8.82, 5.808, 7.162], [6.991, 8.845, 5.075]]}}, "run_times": ["a learned potential's quench at 7 K/ps in LAMMPS, 4 melts to a run, 4 runs (398 to 399 atoms): 3,867 to 3,957 s each on 4 vCPUs (AMD EPYC).", "a learned potential's quench of 6 small cells in LAMMPS (82 atoms): 170 s on 4 vCPUs (AMD EPYC).", "r²SCAN relaxation, 6 runs (78 to 82 atoms): 47 to 307 s each on 16 vCPUs (AMD EPYC, Intel Xeon).", "r²SCAN single point, 6 runs (78 to 82 atoms): 8 to 27 s each on 16 vCPUs (AMD EPYC, Intel Xeon).", "HSE06 single point, 6 runs (78 to 82 atoms): 16 to 41 s each on 16 vCPUs (AMD EPYC, Intel Xeon)."]}